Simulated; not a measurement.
{"title": "He dissolved in θ-TaN, between its sites and at its vacancies", "series": ["He in conducting nitrides, at vacancies", "He in conducting nitrides, between the sites", "Light impurities in θ-TaN, at N vacancies", "Light impurities in θ-TaN, at Ta vacancies", "Light impurities in θ-TaN, between the sites"], "method": "Plane-wave PAW DFT in VASP 6.6.1, in a neutral periodic cell of the ideal crystal, of fixed size, with no spin–orbit coupling. The supercells have no spin, though PBEsol tested the guest's main structures for a moment. The learned potentials PET-MAD-S 1.6 and PET-OMAD-S 1.0 proposed structures and shaped the optimiser's steps, and give none of the values. r²SCAN relaxed them with quicker settings: a coarse 2×2×2 k-mesh, a smearing of 0.2 eV, a cutoff of 400 eV, and softer PAW datasets, some with fewer semicore shells. Those also gave the guest's force constants, by central differences with the host held still. Its final energies are single points at 500 eV, with the recommended or harder datasets, on a 5×5×5 mesh in the coarse mesh's density (Harris's energy), extrapolated from a smearing of 0.1 eV to none. For those each structure was given any symmetry that it had within 0.1 Å, and stretched to those datasets' lattice, which was relaxed at 800 eV. r²SCAN+rVV10, PBEsol and RPBE gave single points at those structures on the coarse mesh, stretched to each one's own lattice (for r²SCAN+rVV10 only to first order, by the pressure), and take r²SCAN's correction for the mesh and its force constants. Each relaxed its own gases and elements.", "search": "Each potential relaxed the guest from starts all over the crystal and within 2.8 Å of each vacancy, and shook the lowest forms. Forms with a neighbour of another element in the vacancy, and the guest at that neighbour's site, were also sought. r²SCAN screened the unlike low ones by single points, and relaxed the likeliest. A lower form can be missed, and the guest meets no other defect or guest. Twenty random cases were searched again, harder and from another seed but with the same potentials. They gave no lower interstitial, and one trap that was 0.04 eV lower. ", "definitions": "A solution energy is that of putting one guest atom in the crystal, in the lowest form found, and is positive where that costs energy. It's static unless it has the zero-point energies, of the guest and the gas alone. At a vacancy the guest may take the empty site or lie beside it, and the removed atom joins its own pure element (N₂ gas; body-centred cubic Ta), so those energies are lower in a crystal that is poor in that element, and the sites are not for one equilibrium. A binding energy is that gained when an interstitial guest meets a vacancy that is already there. A solubility is the guests per host atom in equilibrium with 1 bar of each named gas, for an ideal gas and guests that don't meet. Above about −2 it only says how far the guest's activity must fall for the solution to be dilute, and any compound that the guest forms with the host would cap it. Values at a temperature count the guest's own harmonic vibrations and its equivalent places, but not the host's vibrations, expansion, melting or changes of phase, which can be worth a decade or two. A relaxation volume is the defect's swelling of the crystal at a fixed shape: the rise in the cell's pressure times its volume, over the bulk modulus for an even scaling of the perfect crystal. A free crystal's can differ much where the crystal is anisotropic or its atoms shift under pressure, and a small one even in sign. The strain energy is roughly what the even swelling would release, and hasn't been taken off.", "known_errors": "We found no sound measurement for this sort of guest and host, so these values are unchecked. In tests, a still finer mesh moved solution and binding energies by up to 0.07 eV (6%) in eight cases, harder datasets at 600 eV by up to 0.04 eV (1%) in six, and a self-consistent density moved five solution energies by up to 0.03 eV (1%). Seventeen metals' vacancies were within 3% of a second program's. The fine mesh's own correction can be 0.6 eV (20 to 60%), so the other methods, which borrow it, aren't wholly independent. The cell's size wasn't tested. Relaxation volumes come from the coarse mesh, and were up to 12% off for five interstitials, and probably about 20% for copper's vacancy, though one doubtful test gave 50%.", "host": {"name": "θ-TaN", "structure": "WC type", "space_group": "P-6m2 (187)", "r²SCAN lattice constants, Å": [2.94, 2.94, 2.888], "r²SCAN bulk modulus, under a uniform stretch with no relaxation, GPa": 361, "supercell": "128 sites, about 12 Å or more from their images", "formation energy, eV per atom": {"r²SCAN": -1.31, "r²SCAN+rVV10": -1.39, "PBEsol": -1.33, "RPBE": -0.95}, "r²SCAN mean Bader charges, e": {"Ta": 1.62, "N": -1.62}}, "forms": {"as an interstitial": {"solution energy, eV": {"from He gas": {"static": {"r²SCAN": 5.15, "r²SCAN+rVV10": 5.12, "PBEsol": 4.93, "RPBE": 5.15}, "with zero-point energies": {"r²SCAN": 5.31, "r²SCAN+rVV10": 5.29, "PBEsol": 5.1, "RPBE": 5.32}}}, "agreement": "r²SCAN, r²SCAN+rVV10, PBEsol and RPBE put the static solution energy from He gas from 4.93 to 5.15 eV, a spread of 4% of r²SCAN's value.", "log₁₀ of the solubility in this form": {"under He": {"100 °C": {"r²SCAN": -77.8, "r²SCAN+rVV10": -77.4, "PBEsol": -74.9, "RPBE": -77.8}, "400 °C": {"r²SCAN": -46.2, "r²SCAN+rVV10": -46.1, "PBEsol": -44.6, "RPBE": -46.3}, "800 °C": {"r²SCAN": -31.7, "r²SCAN+rVV10": -31.5, "PBEsol": -30.6, "RPBE": -31.7}}}, "r²SCAN's lowest form": {"form": "The guest lies 1.7 Å from the nearest site, which is one of N.", "guest's nearest atoms' distances, Å": {"N": [1.83, 1.83, 1.83], "Ta": [2.26, 2.26, 2.26, 2.26, 2.26, 2.26]}, "guest's Bader charge, e": -0.16, "guest's Bader volume, Å³": 3.0, "quanta of the guest's vibrations, meV": [77, 129, 129], "relaxation volume, Å³": 4.5, "strain energy of the fixed cell, eV": 0.02, "atoms around the guest (x y z from it, Å)": "N 1.59 0.92 0.00; N 0.00 -1.83 0.00; N -1.59 0.92 0.00; Ta -1.49 -0.86 -1.45; Ta -1.49 -0.86 1.45; Ta 0.00 1.72 -1.45; Ta 0.00 1.72 1.45; Ta 1.49 -0.86 -1.45; Ta 1.49 -0.86 1.45; N 1.48 0.85 -2.89; N 1.48 0.85 2.89; N 0.00 -1.70 -2.89; N 0.00 -1.70 2.89; N -1.48 0.85 -2.89; N -1.48 0.85 2.89; N -2.94 -1.70 0.00; N 2.94 -1.70 0.00; N 0.00 3.40 0.00"}}, "at the N vacancy": {"lone vacancy's formation energy, eV": {"r²SCAN": 5.13, "r²SCAN+rVV10": 5.33, "PBEsol": 5.05, "RPBE": 4.19}, "solution energy, with the making of the vacancy, eV": {"from He gas": {"static": {"r²SCAN": 8.75, "r²SCAN+rVV10": 8.91, "PBEsol": 8.41, "RPBE": 7.92}, "with zero-point energies": {"r²SCAN": 8.84, "r²SCAN+rVV10": 9.01, "PBEsol": 8.51, "RPBE": 8.01}}}, "binding energy, eV": {"static": {"r²SCAN": 1.52, "r²SCAN+rVV10": 1.54, "PBEsol": 1.56, "RPBE": 1.42}, "with zero-point energies": {"r²SCAN": 1.6, "r²SCAN+rVV10": 1.62, "PBEsol": 1.64, "RPBE": 1.5}}, "agreement": "r²SCAN, r²SCAN+rVV10, PBEsol and RPBE put the static binding energy from 1.42 to 1.56 eV, a spread of 9% of r²SCAN's value.", "log₁₀ of the vacancies per host atom that would trap half of the guests": {"100 °C": {"r²SCAN": -22.5, "r²SCAN+rVV10": -22.8, "PBEsol": -23.1, "RPBE": -21.2}, "400 °C": {"r²SCAN": -13.1, "r²SCAN+rVV10": -13.2, "PBEsol": -13.4, "RPBE": -12.3}, "800 °C": {"r²SCAN": -8.8, "r²SCAN+rVV10": -8.9, "PBEsol": -8.9, "RPBE": -8.3}}, "in r²SCAN": {"form": "The guest lies 1.11 Å from the nearest site, which is one of N. Site with no atom of its own within 0.7 Å: N (1.1 Å from the guest).", "guest's nearest atoms' distances, Å": {"N": [2.08, 2.08], "Ta": [2.13, 2.13, 2.13, 2.13]}, "guest's Bader charge, e": -0.16, "guest's Bader volume, Å³": 3.7, "quanta of the guest's vibrations, meV": [49, 52, 84], "relaxation volume, Å³": 2.6, "strain energy of the fixed cell, eV": 0.01, "atoms around the guest (x y z from it, Å)": "N -0.51 -2.02 0.00; N -2.00 0.57 0.00; Ta -0.52 1.45 1.47; Ta -0.52 1.45 -1.47; Ta 1.00 -1.17 1.47; Ta 1.00 -1.17 -1.47; Ta -1.98 -1.14 1.45; Ta -1.98 -1.14 -1.45; N 0.96 0.56 -2.90; N 0.96 0.56 2.90; Ta 2.43 1.40 1.43; Ta 2.43 1.40 -1.43; N 2.44 -2.00 0.00; N -0.52 3.11 0.00"}}, "at the Ta vacancy": {"lone vacancy's formation energy, eV": {"r²SCAN": 3.66, "r²SCAN+rVV10": 3.87, "PBEsol": 3.71, "RPBE": 3.04}, "solution energy, with the making of the vacancy, eV": {"from He gas": {"static": {"r²SCAN": 4.73, "r²SCAN+rVV10": 4.88, "PBEsol": 4.72, "RPBE": 4.28}, "with zero-point energies": {"r²SCAN": 4.82, "r²SCAN+rVV10": 4.97, "PBEsol": 4.82, "RPBE": 4.38}}}, "binding energy, eV": {"static": {"r²SCAN": 4.08, "r²SCAN+rVV10": 4.12, "PBEsol": 3.92, "RPBE": 3.91}, "with zero-point energies": {"r²SCAN": 4.15, "r²SCAN+rVV10": 4.19, "PBEsol": 3.99, "RPBE": 3.98}}, "agreement": "r²SCAN, r²SCAN+rVV10, PBEsol and RPBE put the static binding energy from 3.91 to 4.12 eV, a spread of 5% of r²SCAN's value.", "log₁₀ of the vacancies per host atom that would trap half of the guests": {"100 °C": {"r²SCAN": -56.5, "r²SCAN+rVV10": -57.0, "PBEsol": -54.3, "RPBE": -54.2}, "400 °C": {"r²SCAN": -31.7, "r²SCAN+rVV10": -31.9, "PBEsol": -30.5, "RPBE": -30.4}, "800 °C": {"r²SCAN": -20.2, "r²SCAN+rVV10": -20.4, "PBEsol": -19.4, "RPBE": -19.4}}, "in r²SCAN": {"form": "The guest is on a site of Ta, 0.0 Å from its centre.", "guest's nearest atoms' distances, Å": {"N": [2.34, 2.34, 2.34, 2.34, 2.34, 2.34], "Ta": [2.78, 2.78, 2.91, 2.91, 2.91, 2.91, 2.91, 2.91]}, "guest's Bader charge, e": -0.08, "guest's Bader volume, Å³": 5.3, "quanta of the guest's vibrations, meV": [59, 59, 74], "relaxation volume, Å³": -2.6, "strain energy of the fixed cell, eV": 0.01, "atoms around the guest (x y z from it, Å)": "N -1.56 -0.90 -1.49; N -1.56 -0.90 1.49; N 1.56 -0.90 -1.49; N 1.56 -0.90 1.49; N 0.00 1.80 -1.49; N 0.00 1.80 1.49; Ta 0.00 0.00 -2.78; Ta 0.00 0.00 2.78; Ta 1.48 -2.50 0.00; Ta -1.43 2.54 0.00; Ta -1.48 -2.50 0.00; Ta -2.91 -0.03 0.00; Ta 1.43 2.54 0.00; Ta 2.91 -0.03 0.00"}}}, "run_times": ["a perfect crystal, relaxed in r²SCAN in VASP, 3 runs (1 to 2 atoms): 60 to 240 s each on 32 vCPUs (AMD EPYC, Intel Xeon).", "a perfect crystal, relaxed in PBEsol in VASP, 2 runs (1 to 2 atoms): 65 to 66 s each on 32 vCPUs (AMD EPYC, Intel Xeon).", "a perfect crystal, relaxed in RPBE in VASP, 2 runs (1 to 2 atoms): 53 to 106 s each on 32 vCPUs (AMD EPYC).", "a perfect crystal, relaxed in r²SCAN+rVV10 in VASP, 2 runs (1 to 2 atoms): 73 to 127 s each on 32 vCPUs (AMD EPYC).", "a reference gas, relaxed in r²SCAN in VASP, with its vibrations, 2 runs (1 to 2 atoms): 48 to 351 s each on 16 vCPUs (AMD EPYC).", "a reference gas, relaxed in PBEsol in VASP, with its vibrations, 2 runs (1 to 2 atoms): 33 to 131 s each on 16 vCPUs (AMD EPYC).", "a reference gas, relaxed in RPBE in VASP, with its vibrations, 2 runs (1 to 2 atoms): 43 to 185 s each on 16 vCPUs (AMD EPYC).", "a reference gas, relaxed in r²SCAN+rVV10 in VASP, with its vibrations, 2 runs (1 to 2 atoms): 65 to 1,448 s each on 16 vCPUs (AMD EPYC).", "single points in r²SCAN and r²SCAN+rVV10 in VASP, with Bader charges by critic2, and r²SCAN's levels on the fine mesh, 8 runs (127 to 129 atoms): 1,807 to 3,985 s each on 32 vCPUs (AMD EPYC, Intel Xeon).", "a PBEsol single point in VASP, on the coarse mesh, 8 runs (127 to 129 atoms): 561 to 1,013 s each on 16 vCPUs (AMD EPYC, Intel Xeon).", "a RPBE single point in VASP, on the coarse mesh, 8 runs (127 to 129 atoms): 676 to 1,412 s each on 16 vCPUs (AMD EPYC, Intel Xeon).", "a search for forms and paths with the learned potential PET-MAD-S 1.6, which only proposes structures (129 atoms): 334 s on 8 vCPUs (Intel Xeon).", "a search for forms and paths with the learned potential PET-OMAD-S 1.0, which only proposes structures (129 atoms): 475 s on 8 vCPUs (Intel Xeon).", "the choice of the next runs, with any further paths from the learned potential PET-MAD-S 1.6, 9 runs: 2 to 343 s each on 4 vCPUs (AMD EPYC, Intel Xeon).", "a r²SCAN single point in VASP, to screen a proposed structure, 18 runs (127 to 129 atoms): 562 to 1,065 s each on 16 vCPUs (AMD EPYC, Intel Xeon).", "a r²SCAN relaxation in VASP, with the guest's force constants, 4 runs (128 to 129 atoms): 1,810 to 3,978 s each on 32 vCPUs (AMD EPYC, Intel Xeon).", "a r²SCAN search for a saddle in VASP, with the guest's force constants and a descent to its ends, 12 runs (129 atoms): 661 to 6,528 s each on 32 vCPUs (AMD EPYC, Intel Xeon).", "PBEsol single points in VASP, with and without spin, 4 runs (128 to 129 atoms): 1,815 to 2,781 s each on 16 vCPUs (AMD EPYC, Intel Xeon).", "a search for single sites' forms with the learned potential PET-MAD-S 1.6, which only proposes structures, 2 runs (127 atoms): 613 to 728 s each on 4 vCPUs (AMD EPYC).", "a search for single sites' forms with the learned potential PET-OMat-S 1.0, which only proposes structures, 2 runs (127 atoms): 407 to 592 s each on 4 vCPUs (AMD EPYC).", "a r²SCAN relaxation in VASP, 2 runs (127 atoms): 755 to 1,007 s each on 32 vCPUs (AMD EPYC, Intel Xeon).", "a search for the guest's forms at a vacancy with the learned potential PET-MAD-S 1.6, which only proposes structures, 4 runs (128 atoms): 199 to 269 s each on 8 vCPUs (AMD EPYC).", "a search for the guest's forms at a vacancy with the learned potential PET-OMAD-S 1.0, which only proposes structures, 2 runs (128 atoms): 112 to 162 s each on 8 vCPUs (AMD EPYC)."]}